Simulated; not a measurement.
{"material": "amorphous Ge₃₆Sb₁₈Se₂₅.₃Te₂₀.₇", "family": "chalcogenide glasses", "design": {"Ge": 36, "As": 0, "Sb": 18, "Si": 0, "Ga": 0, "chalcogens": {"Se": 55, "Te": 45}}, "nominal_atomic_percent": {"Ge": 36, "Sb": 18, "Se": 25.3, "Te": 20.7}, "method": "One small cell of this glass, which a learned potential quenched from the melt. r²SCAN-D3 in the DFT code relaxed the atoms without spin, in a cell whose volume the potential had set, and HSE06 was run on the result. A gap lies between a cell's highest filled and lowest empty levels at Γ. The gap without tail states leaves about four orbitals per hundred atoms out of each band. The formation energy is from the elements' crystals, with no correction. The quench is many orders of magnitude faster than any real melt's, and the glass has no hydrogen or pores, so a deposited film may be denser or lighter. This composition may crystallise or unmix when it is really melted. In tests r²SCAN-D3 lowered the potential's resting cells by 20 to 75 meV/atom, so the potential's structures are approximate.", "check_against_measurements": "None of these values has been checked against measurements.", "atoms_in_the_cell": {"Ge": 28, "Sb": 14, "Se": 19, "Te": 16}, "shows_crystalline_order": false, "formation_energy_ev_per_atom": -0.019, "r2scan_gap_ev": 0.543, "r2scan_gap_without_tail_states_ev": 1.181, "hse06_gap_ev": 0.75, "hse06_gap_without_tail_states_ev": 1.476, "relaxation": {"converged": true, "steps": 20, "energy_change_ev": -2.891, "largest_force_left_ev_per_angstrom": 0.044}, "structure_from_the_learned_potential": {"cubic_cell_side_angstrom": 13.225, "positions_angstrom": {"Ge": [[7.694, 9.649, 9.812], [3.794, 10.744, 10.473], [3.159, 8.254, 0.431], [4.94, 4.325, 10.615], [2.702, 11.11, 6.556], [10.107, 9.816, 10.68], [4.461, 9.339, 6.984], [8.108, 8.868, 6.238], [6.006, 10.089, 11.594], [12.506, 11.533, 12.579], [11.207, 1.885, 10.467], [10.506, 8.227, 6.277], [2.86, 3.545, 7.336], [3.308, 5.372, 5.572], [7.356, 7.237, 9.352], [5.136, 6.804, 10.344], [12.861, 5.362, 7.527], [1.171, 3.491, 10.831], [10.386, 2.275, 8.148], [4.57, 12.719, 0.707], [12.702, 12.565, 7.451], [3.51, 11.313, 2.906], [0.186, 10.994, 1.623], [4.95, 7.467, 5.316], [9.19, 9.999, 1.107], [1.429, 1.302, 7.487], [1.253, 5.653, 2.76], [9.147, 5.507, 9.976]], "Sb": [[6.768, 10.781, 7.585], [12.076, 7.305, 13.09], [12.566, 9.663, 5.288], [3.356, 3.122, 12.474], [11.86, 13.158, 2.567], [10.28, 2.902, 0.624], [4.887, 0.978, 4.49], [9.089, 6.653, 2.929], [8.958, 2.961, 4.591], [8.712, 1.613, 11.785], [9.132, 13.118, 7.648], [12.58, 1.065, 13.131], [0.618, 1.851, 3.529], [12.917, 9.229, 11.108]], "Se": [[1.683, 1.158, 1.193], [6.702, 11.511, 0.142], [0.703, 1.333, 9.865], [6.991, 6.801, 6.969], [7.244, 1.31, 5.688], [1.8, 5.034, 9.02], [2.288, 10.124, 12.409], [1.775, 12.091, 4.513], [10.46, 6.167, 5.095], [3.606, 8.401, 9.132], [11.054, 12.211, 9.294], [10.01, 11.622, 12.534], [3.451, 12.976, 7.806], [5.462, 11.658, 4.295], [12.641, 3.986, 2.621], [0.623, 10.35, 7.708], [9.383, 1.259, 2.547], [8.848, 4.048, 8.0], [3.196, 4.283, 3.44]], "Te": [[5.646, 7.694, 12.857], [0.991, 6.722, 5.583], [11.701, 9.038, 2.261], [4.18, 0.574, 11.508], [5.634, 1.636, 1.87], [7.375, 4.127, 11.818], [7.145, 4.61, 3.203], [12.291, 2.831, 6.397], [11.868, 4.402, 11.284], [10.851, 12.078, 5.462], [9.233, 7.814, 12.569], [3.087, 8.648, 3.021], [7.309, 8.756, 3.733], [5.195, 3.081, 8.375], [11.181, 7.466, 8.705], [1.839, 6.053, 13.188]]}}, "structure_relaxed_by_dft": {"cubic_cell_side_angstrom": 13.225, "positions_angstrom": {"Ge": [[7.674, 9.465, 9.894], [3.767, 10.545, 10.393], [3.086, 8.144, 0.248], [4.888, 4.058, 10.548], [2.81, 10.967, 6.714], [10.094, 10.054, 10.548], [4.432, 9.041, 7.153], [8.029, 8.862, 6.293], [5.921, 9.909, 11.605], [12.349, 11.854, 12.729], [10.895, 1.702, 10.499], [10.459, 8.42, 6.6], [2.903, 3.542, 7.321], [3.114, 5.533, 5.74], [7.36, 7.043, 9.348], [5.104, 6.562, 10.27], [12.581, 5.151, 7.798], [0.966, 3.168, 10.782], [10.253, 2.103, 8.135], [4.67, 12.671, 0.716], [12.928, 0.108, 7.37], [3.141, 11.329, 2.678], [0.309, 11.348, 1.657], [4.985, 7.252, 5.422], [9.199, 10.057, 1.159], [1.99, 1.163, 7.333], [0.919, 6.243, 2.791], [9.082, 5.244, 9.87]], "Sb": [[6.581, 10.642, 7.666], [11.931, 7.659, 13.187], [12.588, 9.867, 5.661], [3.246, 2.947, 12.331], [12.762, 0.591, 2.532], [10.072, 2.613, 0.53], [4.987, 0.943, 4.355], [9.357, 6.715, 3.094], [9.061, 2.735, 4.233], [8.455, 1.421, 11.719], [9.254, 12.868, 7.414], [12.584, 1.336, 12.911], [1.213, 2.83, 3.82], [12.755, 9.62, 11.191]], "Se": [[2.224, 1.188, 2.097], [6.503, 11.006, 0.421], [0.977, 0.994, 9.612], [7.033, 6.696, 6.922], [7.3, 1.383, 5.568], [1.668, 4.808, 8.98], [2.401, 10.188, 12.394], [1.721, 11.697, 4.701], [10.458, 6.317, 5.434], [3.47, 8.179, 9.335], [10.893, 12.023, 9.248], [9.94, 11.793, 12.776], [3.928, 12.949, 7.561], [5.277, 11.639, 3.984], [12.725, 4.171, 2.474], [0.693, 10.486, 7.872], [9.439, 0.899, 2.393], [8.738, 3.922, 7.851], [3.091, 4.873, 3.359]], "Te": [[5.57, 7.501, 12.712], [0.711, 6.581, 5.798], [11.886, 9.387, 2.34], [4.119, 0.388, 11.497], [5.766, 1.622, 1.75], [7.281, 4.034, 11.75], [7.361, 4.645, 3.04], [12.211, 2.696, 6.485], [11.575, 4.315, 10.89], [10.887, 12.147, 5.181], [9.045, 7.765, 12.783], [3.43, 8.67, 2.783], [7.568, 8.832, 3.716], [5.377, 3.248, 8.152], [10.887, 7.636, 9.034], [1.536, 6.237, 12.944]]}}, "run_times": ["a learned potential's quench at 0.5 K/ps in LAMMPS, 4 melts to a run, 4 runs (399 to 400 atoms): 5,667 to 7,605 s each on 4 vCPUs (AMD EPYC).", "a learned potential's quench of 6 small cells in LAMMPS (78 atoms): 212 s on 4 vCPUs (AMD EPYC).", "r²SCAN-D3 relaxation, 6 runs (77 to 80 atoms): 72 to 411 s each on 16 vCPUs (AMD EPYC, Intel Xeon).", "r²SCAN-D3 single point, 6 runs (77 to 80 atoms): 8 to 24 s each on 16 vCPUs (AMD EPYC, Intel Xeon).", "HSE06 single point, 6 runs (77 to 80 atoms): 36 to 63 s each on 16 vCPUs (AMD EPYC, Intel Xeon)."]}